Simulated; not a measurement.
{"title": "Ordered monolayers of R–NH₂ (R = dodecyl) on bare Al(111)", "method": "Plane-wave PAW DFT in VASP 6.6.1, at 0 K with no vibrations. rev-vdW-DF2 relaxed the structures, and r²SCAN+rVV10, optB88-vdW and BEEF-vdW are single points on those. The three vdW-DFs use VASP's recommended PAW datasets at 500 eV, and r²SCAN+rVV10 harder ones at 600 eV. The single points have real-space projectors, a dipole correction and on a metal a finer mesh of k-points than the relaxations. Smearing is Gaussian, of 0.15 eV on a metal and otherwise 0.03, and energies are extrapolated to none. At each density, rigid molecules with extended chains were packed from random starts, the learned potential PET-MAD-S with D3 relaxed and varied the best of those, and DFT relaxed the lowest few. The free molecule is the lowest of up to four conformers, with its chain extended.", "known_errors": "This kind of calculation missed our marks against measured monolayers, each of which was compared at its measured density, or else at the one with the lowest energy per molecule. For 33 layers the change of work function was off by 0.5 to 0.6 eV (69 to 87%, by the functional), mostly too negative, which is about as poor as guessing one value. Only 8 of those were measured from a clean face, and there rev-vdW-DF2 was off by 0.4 eV (56%). The tilts of 22 were off by 23° (109%), mostly too large. The thicknesses of 13 were off by 18%, and the densities of 18 by 19%, both mostly too small. The energies are unchecked. A second, harder search of 55 random layers found a packing over 0.1 eV lower for 3 of them, by up to 0.3 eV (16%). It moved their changes of work function, which depend strongly on the packing, by about 0.14 eV (12%) on average, and by up to 1.6 eV. Finer k-points moved 16 layers' energies by at most 0.02 eV (0.3% on average). The layer is a perfect crystal with at most three molecules in its cell, on a flat face. So small a cell can space the heads unevenly, which overstates a layer's crowding. A real layer has disordered chains, domains and pinholes, and may rebuild the face, as thiolates do on Cu, Ag and Au by binding adatoms. The search started from the stated form of the head, with acidic protons free to move, so another form may be lower. No barrier to forming the layer, or to its falling apart, was calculated. The energies leave out the entropy that a gas loses on binding, and any solvent, so they don't by themselves say which density forms. ", "face": {"name": "bare Al(111)", "made": "The slab was cut from the bulk crystal, with 4 atomic layers. The lowest 2 are held at the bulk's places. It keeps the lattice constants of r²SCAN+rVV10, and was relaxed again in each layer's own cell.", "known_error": "This slab is thin: in single points with six more planes, three layers bound 0.05 to 0.14 eV (3 to 4%) more weakly, and their changes of work function were up to 0.1 eV (8%) more negative."}, "molecule": {"formula": "C₁₂H₂₇N", "smiles": "NCCCCCCCCCCCC", "R": "dodecyl"}, "equation": "R–NH₂ → RNH₂*", "notation": "* marks what is on the face, and a negative energy is downhill from the clean face and the gas. A tilt is from the face's normal, and the thickness runs from the clean face's highest atom to each molecule's highest, both other than H, and is averaged over the cell's molecules. The change of work function is that of the vacuum level over the face, against that under the slab.", "layers": [{"molecules_per_nm²": 4.84, "area_per_molecule_Å²": 20.7, "molecules_in_the_cell": 1, "k_points": "10×10", "energy_of_the_equation_per_molecule_eV": {"rev-vdW-DF2": -1.53, "r²SCAN+rVV10": -1.52, "optB88-vdW": -1.95, "BEEF-vdW": -1.03}, "energy_per_area_in_rev-vdW-DF2_eV_per_nm²": -7.4, "change_of_work_function_eV": {"rev-vdW-DF2": -2.65, "r²SCAN+rVV10": -2.9, "optB88-vdW": -2.65}, "work_function_of_the_clean_slab_eV": {"rev-vdW-DF2": 4.32, "r²SCAN+rVV10": 4.21, "optB88-vdW": 4.26, "BEEF-vdW": 4.32}, "tilt_of_each_tail_degrees": [35], "thickness_Å": 15.2, "gauche_bonds_within_the_cell's_tails": 0, "each_molecule's_bonds_to_the_face_Å": ["N–Al 2.15"], "packings_relaxed_with_the_potential": 59, "DFT's_other_packings_above_it_eV_per_molecule": [0.01, 0.11]}, {"molecules_per_nm²": 4.15, "area_per_molecule_Å²": 24.1, "molecules_in_the_cell": 2, "k_points": "4×9", "energy_of_the_equation_per_molecule_eV": {"rev-vdW-DF2": -1.57, "r²SCAN+rVV10": -1.59, "optB88-vdW": -1.98, "BEEF-vdW": -0.96}, "energy_per_area_in_rev-vdW-DF2_eV_per_nm²": -6.5, "change_of_work_function_eV": {"rev-vdW-DF2": -2.47, "r²SCAN+rVV10": -2.63, "optB88-vdW": -2.48}, "work_function_of_the_clean_slab_eV": {"rev-vdW-DF2": 4.23, "r²SCAN+rVV10": 4.15, "optB88-vdW": 4.21, "BEEF-vdW": 4.27}, "tilt_of_each_tail_degrees": [47, 47], "thickness_Å": 12.7, "gauche_bonds_within_the_cell's_tails": 0, "each_molecule's_bonds_to_the_face_Å": ["N–Al 2.14", "N–Al 2.16"], "packings_relaxed_with_the_potential": 80, "DFT's_other_packings_above_it_eV_per_molecule": [0.02, 0.05]}, {"molecules_per_nm²": 3.63, "area_per_molecule_Å²": 27.6, "molecules_in_the_cell": 1, "k_points": "8×8", "energy_of_the_equation_per_molecule_eV": {"rev-vdW-DF2": -1.68, "r²SCAN+rVV10": -1.66, "optB88-vdW": -2.06, "BEEF-vdW": -1.31}, "energy_per_area_in_rev-vdW-DF2_eV_per_nm²": -6.1, "change_of_work_function_eV": {"rev-vdW-DF2": -2.37, "r²SCAN+rVV10": -2.52, "optB88-vdW": -2.37}, "work_function_of_the_clean_slab_eV": {"rev-vdW-DF2": 4.27, "r²SCAN+rVV10": 4.17, "optB88-vdW": 4.23, "BEEF-vdW": 4.28}, "tilt_of_each_tail_degrees": [49], "thickness_Å": 12.3, "gauche_bonds_within_the_cell's_tails": 0, "each_molecule's_bonds_to_the_face_Å": ["N–Al 2.14"], "packings_relaxed_with_the_potential": 78, "DFT's_other_packings_above_it_eV_per_molecule": [0.01, 0.06]}], "between_the_densities": {"molecules_per_nm²_with_the_lowest_energy_per_molecule": {"rev-vdW-DF2": 3.63, "r²SCAN+rVV10": 3.63, "optB88-vdW": 3.63, "BEEF-vdW": 3.63}, "one_density_is_within_0.05_eV_of_the_lowest_in_every_method": true, "energy_of_each_added_molecule_eV": {"from 3.63 to 4.15 per nm²": {"rev-vdW-DF2": -0.8, "r²SCAN+rVV10": -1.1, "optB88-vdW": -1.4, "BEEF-vdW": 1.5}, "from 4.15 to 4.84 per nm²": {"rev-vdW-DF2": -1.3, "r²SCAN+rVV10": -1.1, "optB88-vdW": -1.8, "BEEF-vdW": -1.5}}, "note": "An added molecule's energy is a small difference between two layers, which magnifies their errors several times."}, "structure_of_one_layer": {"molecules_per_nm²": 4.84, "cell_Å": [[-4.23, -2.442, 0.0], [0.0, -4.885, 0.0], [0.0, 0.0, 42.0]], "atoms_Å": ["Al -2.82 -3.26 1.00 held", "Al -1.41 -4.07 3.30 held", "Al 0.02 -0.02 5.80", "Al -2.82 -3.28 8.38", "Al -1.41 -0.81 1.00 held", "Al 0.00 -1.63 3.30 held", "Al -2.82 -4.86 5.78", "Al -1.41 -0.80 8.13", "Al 0.00 -3.26 1.00 held", "Al -2.82 -1.63 3.30 held", "Al -1.44 -2.46 5.80", "Al -0.01 -3.24 8.12", "N -2.88 -3.00 10.51", "C -2.91 -4.09 11.49", "C -3.22 -3.65 12.92", "C -2.19 -2.72 13.55", "C -2.60 -2.28 14.96", "C -1.61 -1.35 15.65", "C -2.07 -0.91 17.04", "C -1.09 0.03 17.75", "C -1.56 0.46 19.13", "C -0.59 1.39 19.85", "C -1.04 1.82 21.24", "C -0.04 2.74 21.94", "C -0.47 3.14 23.35", "H -2.08 -2.36 10.65", "H -3.74 -2.43 10.57", "H -3.67 -4.82 11.14", "H -1.93 -4.61 11.43", "H -4.21 -3.15 12.93", "H -3.33 -4.55 13.55", "H -1.20 -3.23 13.59", "H -2.05 -1.82 12.92", "H -3.59 -1.79 14.91", "H -2.75 -3.18 15.59", "H -1.44 -0.45 15.02", "H -0.62 -1.85 15.73", "H -2.24 -1.80 17.67", "H -3.06 -0.41 16.96", "H -0.11 -0.47 17.83", "H -0.92 0.93 17.12", "H -1.74 -0.43 19.76", "H -2.55 0.96 19.05", "H 0.40 0.90 19.92", "H -0.42 2.30 19.22", "H -1.20 0.92 21.87", "H -2.02 2.32 21.18", "H 0.94 2.23 21.99", "H 0.11 3.64 21.33", "H -0.59 2.25 24.00", "H 0.26 3.80 23.83", "H -1.44 3.66 23.34"]}, "run_times": ["rev-vdW-DF2 relaxation of a molecule in VASP, with the learned potential PET-MAD-S choosing the steps, 2 runs (40 atoms): 335 to 375 s each on 32 vCPUs (AMD EPYC).", "single points of a molecule in VASP, in rev-vdW-DF2, optB88-vdW, BEEF-vdW (40 atoms): 439 s on 32 vCPUs (AMD EPYC).", "single points of a molecule in VASP, in r²SCAN+rVV10 (40 atoms): 391 s on 32 vCPUs (AMD EPYC).", "search over packings with the learned potential PET-MAD-S and D3, 2 runs (52 to 56 atoms): 204 to 248 s each on 16 vCPUs (AMD EPYC, Intel Xeon).", "rev-vdW-DF2 relaxation in VASP, with the learned potential PET-MAD-S choosing the steps, 9 runs (52 to 108 atoms): 473 to 3,001 s each on 32 vCPUs (AMD EPYC, Intel Xeon).", "rev-vdW-DF2 relaxation in VASP, with the learned potential PET-MAD-S choosing the steps, 7 runs (12 to 28 atoms): 394 to 955 s each on 16 vCPUs (AMD EPYC).", "single points in VASP, in rev-vdW-DF2, optB88-vdW, BEEF-vdW, 4 runs (52 to 108 atoms): 1,152 to 1,919 s each on 32 vCPUs (AMD EPYC, Intel Xeon).", "single points in VASP, in r²SCAN+rVV10, 6 runs (12 to 108 atoms): 706 to 5,039 s each on 32 vCPUs (AMD EPYC, Intel Xeon).", "single points in VASP, in rev-vdW-DF2, with spin, 3 runs (52 to 108 atoms): 367 to 884 s each on 32 vCPUs (AMD EPYC, Intel Xeon).", "single points in VASP, in rev-vdW-DF2, optB88-vdW, BEEF-vdW, 4 runs (12 to 28 atoms): 534 to 1,054 s each on 16 vCPUs (AMD EPYC).", "search over packings with the learned potential PET-MAD-S and D3 (108 atoms): 648 s on 32 vCPUs (AMD EPYC)."]}